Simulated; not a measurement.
{"material": "Fm-3m LiBr(110) on P2₁/c As₂S₃(010)", "family": "junctions of semiconductors and insulators", "design": {"substrate": "As2S3", "film": "LiBr", "fit": 1}, "method": "One abrupt interface between two stoichiometric slabs in vacuum, at 0 K, with the film strained to the substrate. Indices are on the axes of each space group's standard setting. Each crystal was relaxed beforehand in r²SCAN+rVV10 in VASP. The learned potential PET-MAD ranked its faces and endings, and with D3 chose the arrangement, and but for magnetic metals and some other magnets set the film's thinning and inner displacements and each slab's far face, which DFT holds as they are. r²SCAN+rVV10 in our DFT code (PAW, 480 eV, dipole correction) relaxed up to 6 Å on each side of the interface, and the same atoms of each slab alone, for up to three pairs of endings. The values are those of the pair with the highest work of separation less the cost of its two cuts, which is the potential's less what the bare slabs gain in DFT. Band edges are those of the unstrained bulk crystals in HSE06, plus any spin–orbit shift from r²SCAN in VASP, lined up by the atoms' potentials in each slab's middle, and followed to the interface along any field there.", "check_against_measurements": {"summary": "The valence offsets were compared with published measurements on 103 pairs, whatever face was measured, and the conduction offsets on 40, many of them derived from measured gaps. They were 0.91 and 0.93 eV off (root mean square). Half of the valence offsets were within 0.38 eV, but 19 missed by over 1 eV, and the worst by 3.9 eV. Sorted afterwards, those with a face that is said to be made neutral by a partly filled plane, or with a warning of a field, did no better than predicting no change, and those with a gap of over 6 eV were about 1.2 eV off. The work and the dipole are unchecked. About a fifth of the library was added after this comparison: most of its magnets, ordered alloys and semimetals, every crystal of over 24 atoms, and those with Pr, Nd or a noble gas.", "properties": {"valence offset": {"bar": "missed, with a mean error in a change of 0.92 eV, against a bar of 0.35 and 1.76 for predicting no change", "least_change_taken_as_resolved": "0.95 eV"}, "conduction offset": {"bar": "missed, with a mean error in a change of 0.70 eV, against a bar of 0.35 and 1.42 for predicting no change", "least_change_taken_as_resolved": "0.95 eV"}}}, "known_limit": "Our DFT code often warns that a k-mesh, which is shifted off Γ, lacks the crystal's symmetry. For 107 bulk crystals with that warning, the HSE06 gaps were within 0.1 eV of VASP's. Its effect on the slabs is untested.", "warnings": ["Nothing tests how far the two crystals would react in time, or whether this interface could be grown. Other faces, endings or oxygen contents can give very different values."], "substrate": {"formula": "As2S3", "space_group": "P2_1/c", "lattice_lengths_A": [4.258, 9.609, 12.206], "face": "(010)", "cells_in_the_ending": 1, "outer_planes_before_relaxing": "S₂, As₂S at 0.9 Å, As₂S at 2.0 Å, S₂ at 2.7 Å", "on_the_relaxed_bare_face": "each element's outermost atom lies at a depth of 0.0 Å for S and 0.7 Å for As", "hse06_gap_eV": 2.7, "r2scan_rvv10_gap_without_spin_orbit_coupling_eV": 2.06, "spin_orbit_coupling_included": true, "bare_ionisation_energy_eV": 6.29, "bare_electron_affinity_eV": 3.59}, "film": {"formula": "LiBr", "space_group": "Fm-3m", "lattice_lengths_A": [5.442, 5.442, 5.442], "face": "(110)", "cells_in_the_ending": 1, "outer_planes_before_relaxing": "LiBr, LiBr at 1.9 Å", "on_the_relaxed_bare_face": "each element's outermost atom lies at a depth of 0.0 Å for Br and 0.4 Å for Li", "note": "The lattice lengths are the unstrained crystal's, and the bare levels the strained film's.", "hse06_gap_eV": 6.13, "r2scan_rvv10_gap_without_spin_orbit_coupling_eV": 5.91, "spin_orbit_coupling_included": true, "bare_ionisation_energy_eV": 7.38, "bare_electron_affinity_eV": 1.25}, "fit": "7 cells of LiBr(110) on 3 of As₂S₃(010), with [1-14] along [101], in 146.5 Å² and 260 atoms; the film is strained by +4.8% and −4.6% in the plane and +0.5% along its normal", "values": {"valence_offset_eV": -0.86, "conduction_offset_eV": 2.57, "work_of_separation_J_per_m2": 0.2, "shortest_distance_across_A": 2.93, "interface_dipole_eV": 0.23, "alignment": "straddling (type I), with the lower conduction edge in As₂S₃ and the higher valence edge in As₂S₃"}, "standard_errors": {}, "definitions": {"valence_offset_eV": "The film's valence edge less the substrate's.", "conduction_offset_eV": "The film's conduction edge less the substrate's.", "work_of_separation_J_per_m2": "The energy to part the interface into two relaxed slabs, with the film still strained.", "shortest_distance_across_A": "The shortest distance between an atom of the substrate and one of the film.", "interface_dipole_eV": "How far joining raises the film's levels against the substrate's, from where a common vacuum level puts them."}, "search": ["the learned potential PET-MAD, with D3's dispersion, relaxed 32 placings, and has a work of separation of 0.23 J/m² for this one", "As₂S₃ ends, before relaxing and in one cell of its face, in S₂, As₂S at 0.9 Å, As₂S at 2.0 Å, S₂ at 2.7 Å", "LiBr ends, before relaxing and in one cell of its face, in LiBr, LiBr at 1.9 Å"], "other_endings": [], "bonding": "shortest distance across 2.93 Å (Li–S, the film's atom first); contacts within 1.17 times their covalent radii and 0.7 Å of both atoms' shortest: none", "structure": {"cell_A": [[-0.088, 11.472, 0.0], [-12.773, 0.0, 0.0], [0.0, 0.0, 50.4]], "symbols": "S S As As S S As As S S S S As As S S As As S S S S As As S S As As S S S S As As S S As As S S S S As As S S As As S S S S As As S S As As S S S S As As S S As As S S S S As As S S As As S S S S As As S S As As S S S S As As S S As As S S S S As As S S As As S S S S As As S S As As S S Li Br Li Br Li Br Li Br Li Br Li Br Li Br Li Br Li Br Li Br Li Br Li Br Li Br Li Br Li Br Li Br Li Br Li Br Li Br Li Br Li Br Li Br Li Br Li Br Li Br Li Br Li Br Li Br Li Br Li Br Li Br Li Br Li Br Li Br Li Br Li Br Li Br Li Br Li Br Li Br Li Br Li Br Li Br Li Br Li Br Li Br Li Br Li Br Li Br Li Br Li Br Li Br Li Br Li Br Li Br Li Br Li Br Li Br Li Br Li Br Li Br Li Br Li Br Li Br Li Br Li Br Li Br Li Br Li Br Li Br", "substrate_atoms": 120, "positions_from_the_learned_potential_A": [[-8.41, 9.72, 6.52], [-8.36, 4.65, 6.61], [-6.92, 11.31, 7.19], [-6.85, 3.08, 7.29], [-6.05, 7.18, 7.52], [-8.14, 1.44, 8.24], [-4.77, 8.82, 8.49], [-4.75, 5.61, 8.55], [-6.29, 10.38, 9.14], [-6.23, 4.01, 9.27], [-6.49, 7.48, 11.32], [-6.44, 1.14, 11.5], [-7.96, 5.89, 12.05], [-7.95, 2.69, 12.18], [-4.59, 10.07, 12.32], [-6.67, 4.33, 13.16], [-5.86, 8.43, 13.3], [-5.79, 0.15, 13.42], [-4.35, 6.88, 13.97], [-4.32, 1.75, 14.15], [-8.54, 9.72, 16.13], [-8.51, 4.6, 16.31], [-7.07, 11.32, 16.86], [-7.0, 3.04, 16.98], [-6.19, 7.14, 17.13], [-8.27, 1.4, 17.96], [-4.92, 8.78, 18.1], [-4.9, 5.58, 18.23], [-6.43, 10.33, 18.78], [-6.37, 3.99, 18.96], [-6.76, 7.54, 21.03], [-6.56, 1.08, 21.16], [-8.16, 5.89, 21.77], [-8.08, 2.65, 21.74], [-4.75, 10.07, 22.14], [-6.79, 4.32, 22.68], [-6.09, 8.44, 23.02], [-5.97, 0.19, 23.16], [-4.63, 6.83, 23.64], [-4.47, 1.81, 23.8], [-4.15, 9.72, 6.52], [-4.1, 4.65, 6.61], [-2.66, 11.31, 7.19], [-2.59, 3.08, 7.29], [-1.79, 7.18, 7.52], [-3.88, 1.44, 8.24], [-0.51, 8.82, 8.49], [-0.49, 5.61, 8.55], [-2.03, 10.38, 9.14], [-1.97, 4.01, 9.27], [-2.23, 7.48, 11.32], [-2.18, 1.14, 11.5], [-3.71, 5.89, 12.05], [-3.69, 2.69, 12.18], [-0.33, 10.07, 12.32], [-2.42, 4.33, 13.16], [-1.6, 8.43, 13.3], [-1.53, 0.15, 13.42], [-0.09, 6.88, 13.97], [-0.06, 1.75, 14.15], [-4.29, 9.72, 16.13], [-4.25, 4.6, 16.31], [-2.81, 11.32, 16.86], [-2.74, 3.04, 16.98], [-1.93, 7.14, 17.13], [-4.01, 1.4, 17.96], [-0.66, 8.78, 18.1], [-0.64, 5.58, 18.23], [-2.17, 10.33, 18.78], [-2.11, 3.99, 18.96], [-2.41, 7.56, 21.09], [-2.38, 1.08, 21.2], [-3.9, 5.93, 21.7], [-3.89, 2.69, 21.8], [-0.48, 10.06, 22.23], [-2.6, 4.36, 22.73], [-1.74, 8.36, 23.11], [-1.71, 0.25, 23.2], [-0.23, 6.71, 23.6], [-0.19, 1.87, 23.71], [-12.67, 9.72, 6.52], [-12.62, 4.65, 6.61], [-11.18, 11.31, 7.19], [-11.11, 3.08, 7.29], [-10.3, 7.18, 7.52], [-12.4, 1.44, 8.24], [-9.02, 8.82, 8.49], [-9.0, 5.61, 8.55], [-10.54, 10.38, 9.14], [-10.49, 4.01, 9.27], [-10.75, 7.48, 11.32], [-10.69, 1.14, 11.5], [-12.22, 5.89, 12.05], [-12.2, 2.69, 12.18], [-8.85, 10.07, 12.32], [-10.93, 4.33, 13.16], [-10.12, 8.43, 13.3], [-10.05, 0.15, 13.42], [-8.61, 6.88, 13.97], [-8.58, 1.75, 14.15], [-12.8, 9.72, 16.13], [-12.77, 4.6, 16.31], [-11.33, 11.32, 16.86], [-11.26, 3.04, 16.98], [-10.45, 7.14, 17.13], [-12.53, 1.4, 17.96], [-9.17, 8.78, 18.1], [-9.15, 5.58, 18.23], [-10.68, 10.33, 18.78], [-10.63, 3.99, 18.96], [-10.85, 7.55, 21.07], [-10.81, 1.04, 21.17], [-12.35, 5.89, 21.61], [-12.34, 2.64, 21.68], [-9.01, 10.05, 22.17], [-11.08, 4.31, 22.65], [-10.3, 8.41, 23.12], [-10.18, 0.22, 23.18], [-8.8, 6.8, 23.76], [-8.67, 1.83, 23.76], [-1.44, 7.12, 43.45], [-0.5, 4.67, 43.88], [-11.45, 5.49, 42.15], [-12.39, 7.94, 41.87], [-1.44, 7.12, 39.86], [-0.51, 4.66, 39.96], [-11.46, 5.48, 38.05], [-12.4, 7.94, 38.05], [-1.44, 7.12, 36.12], [-0.51, 4.66, 36.12], [-11.46, 5.48, 34.18], [-12.4, 7.94, 34.18], [-1.44, 7.12, 32.25], [-0.51, 4.66, 32.25], [-11.46, 5.48, 30.45], [-12.39, 7.93, 30.35], [-1.41, 7.13, 28.35], [-0.49, 4.66, 28.45], [-11.5, 5.5, 26.8], [-12.41, 8.07, 26.55], [-3.21, 0.57, 43.45], [-2.36, 9.58, 43.88], [-0.54, 10.4, 42.15], [-1.39, 1.38, 41.87], [-3.21, 0.56, 39.86], [-2.37, 9.57, 39.96], [-0.55, 10.39, 38.05], [-1.4, 1.38, 38.05], [-3.22, 0.56, 36.12], [-2.37, 9.58, 36.12], [-0.55, 10.39, 34.18], [-1.4, 1.38, 34.18], [-3.22, 0.56, 32.25], [-2.37, 9.58, 32.25], [-0.55, 10.4, 30.49], [-1.4, 1.38, 30.37], [-3.33, 0.5, 28.29], [-2.41, 9.55, 28.5], [-0.56, 10.42, 27.01], [-1.47, 1.28, 26.61], [-5.07, 5.48, 43.45], [-4.14, 3.03, 43.88], [-2.31, 3.85, 42.15], [-3.25, 6.3, 41.87], [-5.08, 5.48, 39.86], [-4.15, 3.02, 39.96], [-2.33, 3.84, 38.05], [-3.26, 6.3, 38.05], [-5.08, 5.48, 36.12], [-4.15, 3.02, 36.12], [-2.33, 3.84, 34.18], [-3.26, 6.3, 34.18], [-5.08, 5.48, 32.25], [-4.15, 3.02, 32.25], [-2.33, 3.84, 30.46], [-3.29, 6.29, 30.36], [-5.12, 5.45, 28.19], [-4.18, 2.98, 28.39], [-2.31, 3.81, 26.86], [-3.15, 6.26, 26.6], [-6.94, 10.4, 43.45], [-6.0, 7.94, 43.88], [-4.17, 8.77, 42.15], [-5.12, 11.21, 41.87], [-6.94, 10.4, 39.86], [-6.01, 7.93, 39.96], [-4.19, 8.76, 38.05], [-5.12, 11.21, 38.05], [-6.94, 10.39, 36.12], [-6.01, 7.94, 36.12], [-4.19, 8.76, 34.18], [-5.12, 11.21, 34.18], [-6.94, 10.39, 32.25], [-6.01, 7.94, 32.25], [-4.19, 8.75, 30.47], [-5.14, 11.2, 30.31], [-7.0, 10.36, 28.11], [-6.1, 7.89, 28.3], [-4.15, 8.65, 26.89], [-5.12, 11.06, 26.39], [-8.71, 3.85, 43.45], [-7.77, 1.39, 43.88], [-5.95, 2.21, 42.15], [-6.89, 4.66, 41.87], [-8.71, 3.84, 39.86], [-7.78, 1.38, 39.96], [-5.97, 2.2, 38.05], [-6.9, 4.66, 38.05], [-8.72, 3.84, 36.12], [-7.78, 1.38, 36.12], [-5.97, 2.2, 34.18], [-6.9, 4.66, 34.18], [-8.72, 3.84, 32.25], [-7.78, 1.38, 32.25], [-5.97, 2.21, 30.42], [-6.91, 4.66, 30.31], [-8.7, 3.85, 28.15], [-7.74, 1.38, 28.34], [-5.94, 2.22, 26.67], [-6.88, 4.63, 26.41], [-10.57, 8.76, 43.45], [-9.64, 6.3, 43.88], [-7.81, 7.13, 42.15], [-8.75, 9.58, 41.87], [-10.57, 8.76, 39.86], [-9.65, 6.29, 39.96], [-7.83, 7.12, 38.05], [-8.76, 9.58, 38.05], [-10.58, 8.76, 36.12], [-9.65, 6.3, 36.12], [-7.83, 7.12, 34.18], [-8.76, 9.58, 34.18], [-10.58, 8.76, 32.25], [-9.65, 6.3, 32.25], [-7.82, 7.11, 30.4], [-8.75, 9.57, 30.28], [-10.49, 8.82, 28.18], [-9.64, 6.33, 28.32], [-7.87, 7.05, 26.57], [-8.84, 9.67, 26.27], [-12.35, 2.21, 43.45], [-11.5, 11.22, 43.88], [-9.58, 0.57, 42.15], [-10.53, 3.02, 41.87], [-12.35, 2.2, 39.86], [-11.51, 11.21, 39.96], [-9.6, 0.56, 38.05], [-10.53, 3.02, 38.05], [-12.35, 2.2, 36.12], [-11.51, 11.21, 36.12], [-9.6, 0.56, 34.18], [-10.53, 3.02, 34.18], [-12.35, 2.2, 32.25], [-11.51, 11.21, 32.25], [-9.59, 0.57, 30.45], [-10.51, 3.02, 30.34], [-12.34, 2.22, 28.31], [-11.47, 11.24, 28.48], [-9.64, 0.65, 26.86], [-10.61, 3.04, 26.51]], "relaxed_positions_A": [[-8.41, 9.72, 6.52], [-8.36, 4.65, 6.61], [-6.92, 11.31, 7.19], [-6.85, 3.08, 7.29], [-6.05, 7.18, 7.52], [-8.14, 1.44, 8.24], [-4.77, 8.82, 8.49], [-4.75, 5.61, 8.55], [-6.29, 10.38, 9.14], [-6.23, 4.01, 9.27], [-6.49, 7.48, 11.32], [-6.44, 1.14, 11.5], [-7.96, 5.89, 12.05], [-7.95, 2.69, 12.18], [-4.59, 10.07, 12.32], [-6.67, 4.33, 13.16], [-5.86, 8.43, 13.3], [-5.79, 0.15, 13.42], [-4.35, 6.88, 13.97], [-4.32, 1.75, 14.15], [-8.54, 9.72, 16.13], [-8.51, 4.6, 16.31], [-7.07, 11.32, 16.86], [-7.0, 3.04, 16.98], [-6.19, 7.14, 17.13], [-8.27, 1.4, 17.96], [-4.92, 8.78, 18.1], [-4.9, 5.58, 18.23], [-6.43, 10.33, 18.78], [-6.37, 3.99, 18.96], [-6.77, 7.55, 21.03], [-6.54, 1.11, 21.14], [-8.16, 5.88, 21.77], [-8.06, 2.68, 21.74], [-4.75, 10.07, 22.09], [-6.79, 4.33, 22.71], [-6.08, 8.45, 23.0], [-5.97, 0.2, 23.13], [-4.63, 6.84, 23.64], [-4.47, 1.81, 23.81], [-4.15, 9.72, 6.52], [-4.1, 4.65, 6.61], [-2.66, 11.31, 7.19], [-2.59, 3.08, 7.29], [-1.79, 7.18, 7.52], [-3.88, 1.44, 8.24], [-0.51, 8.82, 8.49], [-0.49, 5.61, 8.55], [-2.03, 10.38, 9.14], [-1.97, 4.01, 9.27], [-2.23, 7.48, 11.32], [-2.18, 1.14, 11.5], [-3.71, 5.89, 12.05], [-3.69, 2.69, 12.18], [-0.33, 10.07, 12.32], [-2.42, 4.33, 13.16], [-1.6, 8.43, 13.3], [-1.53, 0.15, 13.42], [-0.09, 6.88, 13.97], [-0.06, 1.75, 14.15], [-4.29, 9.72, 16.13], [-4.25, 4.6, 16.31], [-2.81, 11.32, 16.86], [-2.74, 3.04, 16.98], [-1.93, 7.14, 17.13], [-4.01, 1.4, 17.96], [-0.66, 8.78, 18.1], [-0.64, 5.58, 18.23], [-2.17, 10.33, 18.78], [-2.11, 3.99, 18.96], [-2.41, 7.56, 21.08], [-2.39, 1.09, 21.19], [-3.88, 5.93, 21.7], [-3.87, 2.7, 21.8], [-0.48, 10.07, 22.16], [-2.59, 4.35, 22.77], [-1.72, 8.38, 23.09], [-1.69, 0.24, 23.17], [-0.23, 6.73, 23.59], [-0.2, 1.87, 23.7], [-12.67, 9.72, 6.52], [-12.62, 4.65, 6.61], [-11.18, 11.31, 7.19], [-11.11, 3.08, 7.29], [-10.3, 7.18, 7.52], [-12.4, 1.44, 8.24], [-9.02, 8.82, 8.49], [-9.0, 5.61, 8.55], [-10.54, 10.38, 9.14], [-10.49, 4.01, 9.27], [-10.75, 7.48, 11.32], [-10.69, 1.14, 11.5], [-12.22, 5.89, 12.05], [-12.2, 2.69, 12.18], [-8.85, 10.07, 12.32], [-10.93, 4.33, 13.16], [-10.12, 8.43, 13.3], [-10.05, 0.15, 13.42], [-8.61, 6.88, 13.97], [-8.58, 1.75, 14.15], [-12.8, 9.72, 16.13], [-12.77, 4.6, 16.31], [-11.33, 11.32, 16.86], [-11.26, 3.04, 16.98], [-10.45, 7.14, 17.13], [-12.53, 1.4, 17.96], [-9.17, 8.78, 18.1], [-9.15, 5.58, 18.23], [-10.68, 10.33, 18.78], [-10.63, 3.99, 18.96], [-10.86, 7.55, 21.05], [-10.81, 1.06, 21.16], [-12.34, 5.89, 21.6], [-12.33, 2.65, 21.68], [-9.0, 10.06, 22.13], [-11.08, 4.31, 22.67], [-10.3, 8.43, 23.08], [-10.18, 0.22, 23.16], [-8.82, 6.8, 23.76], [-8.68, 1.83, 23.76], [-1.44, 7.12, 43.5], [-0.5, 4.66, 43.93], [-11.45, 5.49, 42.19], [-12.39, 7.94, 41.91], [-1.44, 7.12, 39.91], [-0.51, 4.65, 40.0], [-11.47, 5.48, 38.1], [-12.4, 7.93, 38.1], [-1.44, 7.12, 36.16], [-0.51, 4.66, 36.16], [-11.47, 5.48, 34.23], [-12.4, 7.93, 34.23], [-1.44, 7.12, 32.29], [-0.51, 4.66, 32.29], [-11.45, 5.47, 30.44], [-12.39, 7.93, 30.39], [-1.4, 7.13, 28.33], [-0.49, 4.66, 28.47], [-11.5, 5.5, 26.76], [-12.41, 8.08, 26.57], [-3.21, 0.57, 43.5], [-2.36, 9.58, 43.93], [-0.54, 10.4, 42.19], [-1.39, 1.38, 41.91], [-3.21, 0.56, 39.91], [-2.37, 9.57, 40.0], [-0.55, 10.39, 38.1], [-1.4, 1.38, 38.1], [-3.22, 0.56, 36.16], [-2.37, 9.57, 36.16], [-0.55, 10.39, 34.23], [-1.4, 1.38, 34.23], [-3.22, 0.56, 32.29], [-2.37, 9.57, 32.29], [-0.55, 10.4, 30.49], [-1.4, 1.39, 30.41], [-3.33, 0.49, 28.28], [-2.41, 9.55, 28.53], [-0.56, 10.42, 27.0], [-1.47, 1.29, 26.64], [-5.07, 5.48, 43.5], [-4.14, 3.02, 43.93], [-2.31, 3.85, 42.19], [-3.25, 6.3, 41.91], [-5.08, 5.48, 39.91], [-4.15, 3.01, 40.0], [-2.33, 3.84, 38.1], [-3.26, 6.3, 38.1], [-5.08, 5.48, 36.16], [-4.15, 3.02, 36.16], [-2.33, 3.84, 34.23], [-3.26, 6.3, 34.23], [-5.08, 5.48, 32.29], [-4.15, 3.02, 32.29], [-2.34, 3.84, 30.45], [-3.29, 6.29, 30.4], [-5.12, 5.44, 28.17], [-4.18, 2.98, 28.4], [-2.31, 3.81, 26.82], [-3.15, 6.27, 26.6], [-6.94, 10.4, 43.5], [-6.0, 7.94, 43.93], [-4.17, 8.76, 42.19], [-5.12, 11.21, 41.91], [-6.94, 10.4, 39.91], [-6.01, 7.93, 40.0], [-4.19, 8.75, 38.1], [-5.12, 11.21, 38.1], [-6.94, 10.39, 36.16], [-6.01, 7.93, 36.16], [-4.19, 8.75, 34.23], [-5.12, 11.21, 34.23], [-6.94, 10.39, 32.29], [-6.01, 7.93, 32.29], [-4.21, 8.75, 30.46], [-5.14, 11.21, 30.36], [-7.0, 10.35, 28.08], [-6.09, 7.9, 28.33], [-4.14, 8.65, 26.87], [-5.11, 11.05, 26.4], [-8.71, 3.84, 43.5], [-7.77, 1.39, 43.93], [-5.95, 2.21, 42.19], [-6.89, 4.66, 41.91], [-8.71, 3.84, 39.91], [-7.79, 1.38, 40.0], [-5.97, 2.2, 38.1], [-6.9, 4.66, 38.1], [-8.72, 3.84, 36.16], [-7.78, 1.38, 36.16], [-5.97, 2.2, 34.23], [-6.9, 4.66, 34.23], [-8.72, 3.84, 32.29], [-7.78, 1.38, 32.29], [-5.97, 2.21, 30.4], [-6.91, 4.66, 30.35], [-8.7, 3.85, 28.12], [-7.74, 1.38, 28.35], [-5.93, 2.22, 26.62], [-6.88, 4.63, 26.41], [-10.57, 8.76, 43.5], [-9.64, 6.3, 43.93], [-7.81, 7.13, 42.19], [-8.75, 9.57, 41.91], [-10.58, 8.76, 39.91], [-9.65, 6.29, 40.0], [-7.83, 7.12, 38.1], [-8.76, 9.57, 38.1], [-10.58, 8.75, 36.16], [-9.65, 6.3, 36.16], [-7.83, 7.12, 34.23], [-8.76, 9.57, 34.23], [-10.58, 8.75, 32.29], [-9.65, 6.3, 32.29], [-7.83, 7.11, 30.38], [-8.75, 9.57, 30.32], [-10.49, 8.82, 28.17], [-9.64, 6.33, 28.34], [-7.88, 7.05, 26.52], [-8.82, 9.67, 26.27], [-12.35, 2.21, 43.5], [-11.5, 11.22, 43.93], [-9.58, 0.57, 42.19], [-10.53, 3.02, 41.91], [-12.35, 2.2, 39.91], [-11.51, 11.21, 40.0], [-9.6, 0.56, 38.1], [-10.53, 3.02, 38.1], [-12.35, 2.2, 36.16], [-11.51, 11.21, 36.16], [-9.6, 0.56, 34.23], [-10.53, 3.02, 34.23], [-12.35, 2.2, 32.29], [-11.51, 11.21, 32.29], [-9.58, 0.57, 30.44], [-10.51, 3.03, 30.38], [-12.34, 2.21, 28.29], [-11.47, 11.25, 28.5], [-9.63, 0.65, 26.82], [-10.62, 3.04, 26.51]], "largest_force_eV_per_A": 0.039}, "run_times": ["structure search with the learned potential PET-MAD and D3 (260 atoms): 426 s on 16 vCPUs (AMD EPYC).", "r²SCAN+rVV10 potentials and edges of a bulk crystal in our DFT code, 2 runs (2 to 20 atoms): 5 to 8 s each on 16 vCPUs (AMD EPYC).", "HSE06 band edges of a bulk crystal in our DFT code, 2 runs (2 to 20 atoms): 5 to 20 s each on 16 vCPUs (AMD EPYC).", "r²SCAN+rVV10 relaxation of a slab in our DFT code, 3 runs (120 to 260 atoms): 118 to 304 s each on 16 vCPUs (AMD EPYC, Intel Xeon).", "r²SCAN+rVV10 single point of a slab in our DFT code, 3 runs (120 to 260 atoms): 38 to 144 s each on 16 vCPUs (AMD EPYC, Intel Xeon)."]}